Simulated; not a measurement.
{"series": "Pairs of Si on a site of In with a defect on a site of P in zinc-blende InP, at the charge +2", "what_changes": "the partner", "about": "These values are gathered from the members' own records, and the series may have further members that aren't given here. A pair of members is compared in the methods that have both. The methods disagree on it if two put it in opposite orders, each by more than any stated margin, and it's otherwise too close to tell if one is within that margin. Signs are counted likewise. A percentage is null where the mean size is within the margin. Agreement between methods doesn't show that they're right.", "quantities": [{"quantity": "the relaxation volume with the Fermi level tied to the conduction band's edge, in Å³", "methods_and_checks": ["Plane-wave PAW DFT, from supercells' stresses, with each method on its own lattice. Against measurements, and as a share of their mean size, HSE06 missed the volumes of 12 dopants in Si, Ge, GaAs and diamond by 20% on average, the pressure shifts of 16 levels in Si, Ge, GaAs and InP by 19%, and the traceless dipoles of 6 defects in Si and diamond by 26%, with every clear sign right. Most of those levels' shifts are largely the band's own. No other host was checked, and so no oxide or nitride."], "members": [{"member": "O on a site of P", "HSE06": 17.3, "DD-r²SCAN": 16.0, "r²SCAN": 15.2}, {"member": "a vacancy of P", "note": "In the search this pair lay above its separated parts at every Fermi level, so it isn't bound, and would last only while they can't move.", "HSE06": 26.3, "DD-r²SCAN": 24.8, "r²SCAN": 23.8}], "agreement": {"margin": 0.7, "all methods": {"on_each_member's_sign": {"agree": 2, "disagree": 0}, "on_each_pair's_order": {"agree": 1, "disagree": 0}}, "DD-r²SCAN against HSE06": {"on_each_member's_sign": {"agree": 2, "disagree": 0}, "on_each_pair's_order": {"agree": 1, "disagree": 0}, "mean_difference": -1.4, "mean_absolute_difference_as_percent_of_the_mean_size": 6.4, "mean_absolute_difference_in_changes_between_members_as_percent_of_their_mean_size": 2.2}, "r²SCAN against HSE06": {"on_each_member's_sign": {"agree": 2, "disagree": 0}, "on_each_pair's_order": {"agree": 1, "disagree": 0}, "mean_difference": -2.3, "mean_absolute_difference_as_percent_of_the_mean_size": 10.6, "mean_absolute_difference_in_changes_between_members_as_percent_of_their_mean_size": 4.4}}}]}